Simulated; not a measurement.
{"series": "Wet etching by H₂O₂ with H₃O⁺, as an oxidant, with 3 further water molecules: MH₂ with two M′H₃ groups, one of which leaves", "what_changes": "the elements M and M′", "about": "These values are gathered from the members' own records, and the series may have further members that aren't given here. A pair of members is compared in the methods that have both. The methods disagree on it if two put it in opposite orders, each by more than any stated margin, and it's otherwise too close to tell if one is within that margin. Signs are counted likewise. A percentage is null where the mean size is within the margin. Agreement between methods doesn't show that they're right.", "quantities": [{"quantity": "the free-energy barrier at 25 °C, in kJ/mol, as the largest rise from the separate reactants, their complex or an intermediate", "methods_and_checks": ["Each cluster is a free molecule, whose name gives the bond that breaks after a dash, or as atoms 1 and 2 of its SMILES, and one step's rate isn't a film's etch rate. The functionals' values are def2-TZVPD single points by PySCF 2.15.1, in SMD water unless another continuum is named, on B3LYP-D4's structures, which a learned potential proposed, and with B3LYP-D4's vibrations. Any CCSD(T) is Psi4 1.11's DLPNO, with MP2's correction to the basis limit and ωB97M-V's solvation. The separate reactants are the cluster alone, and the etchant with its waters, each at 1 mol/L but for water, which is pure. Every method's barrier is along the path whose top is the lowest found by ωB97M-V, though it may start from a minimum beside that path, and every method's highest free energy is on that same path, which needn't be the lowest by the other methods. These calculations missed their check against measurements. ωB97M-V's barriers are 13 kJ/mol (17%) off on average for molecules in water, and order 49 of 53 clearly different pairs rightly, but its differences are about as far off as the measured ones are large. Against films' etch rates it's 27 kJ/mol (30%) off for Si, Ge and their compounds, and 44 (54%) too low for metals' oxides. It orders only 24 of 35 clear pairs of films rightly, and wrongly makes nitride faster than silica in dilute HF, and Ge slower than Si in H₂O₂.", "In our oxidations by peroxides, ωB97M-V is on average 14 kJ/mol (about 12% of the barrier) above CCSD(T) at 100 highest saddles whose O–O is over 1.7 Å, by up to 49, but on average level with it at 292 shorter ones. So a barrier with a long O–O is probably too high, and its choice between two mechanisms with unlike O–O lengths is unreliable.", "The products' complex is the lowest oxidised form that was found, which may lie further steps beyond the last saddle.", "The etchant's parts start together, and the cost of bringing them together from a dilute bath is left out."], "members": [{"member": "SiH₂(SiH₃)–SiH₃", "note": "Oxidation in one step. Its zero leaves out the coming together of H₂O₂ and H₃O⁺ from a dilute bath, whose free energy is +17 kJ/mol by ωB97M-V at 1 mol/L, from three waters round each. Its record lists a doubt.", "ωB97M-V": 135.9, "PBE0-D3(BJ)": 126.1, "LC-ωPBE-D3(BJ)": 153.7, "CCSD(T)": 140.8, "ωB97M-V in C-PCM": 144.4}, {"member": "SiH₂(GeH₃)–GeH₃", "note": "Oxidation in one step. Its zero leaves out the coming together of H₂O₂ and H₃O⁺ from a dilute bath, whose free energy is +17 kJ/mol by ωB97M-V at 1 mol/L, from three waters round each.", "ωB97M-V": 138.3, "PBE0-D3(BJ)": 127.6, "r²SCAN-D4": 101.3, "LC-ωPBE-D3(BJ)": 158.0, "ωB97M-V in C-PCM": 145.5}, {"member": "GeH₂(SiH₃)–SiH₃", "note": "Oxidation in one step. Its zero leaves out the coming together of H₂O₂ and H₃O⁺ from a dilute bath, whose free energy is +17 kJ/mol by ωB97M-V at 1 mol/L, from three waters round each. Its record lists a doubt.", "ωB97M-V": 137.4, "PBE0-D3(BJ)": 127.2, "LC-ωPBE-D3(BJ)": 154.5, "ωB97M-V in C-PCM": 146.6}, {"member": "GeH₂(GeH₃)–GeH₃", "note": "Oxidation in one step. Its zero leaves out the coming together of H₂O₂ and H₃O⁺ from a dilute bath, whose free energy is +17 kJ/mol by ωB97M-V at 1 mol/L, from three waters round each.", "ωB97M-V": 155.1, "PBE0-D3(BJ)": 134.1, "r²SCAN-D4": 96.2, "LC-ωPBE-D3(BJ)": 182.4, "ωB97M-V in C-PCM": 151.5}]}, {"quantity": "the path's highest free energy above the separate reactants at 25 °C, in kJ/mol", "methods_and_checks": ["Each cluster is a free molecule, whose name gives the bond that breaks after a dash, or as atoms 1 and 2 of its SMILES, and one step's rate isn't a film's etch rate. The functionals' values are def2-TZVPD single points by PySCF 2.15.1, in SMD water unless another continuum is named, on B3LYP-D4's structures, which a learned potential proposed, and with B3LYP-D4's vibrations. Any CCSD(T) is Psi4 1.11's DLPNO, with MP2's correction to the basis limit and ωB97M-V's solvation. The separate reactants are the cluster alone, and the etchant with its waters, each at 1 mol/L but for water, which is pure. Every method's barrier is along the path whose top is the lowest found by ωB97M-V, though it may start from a minimum beside that path, and every method's highest free energy is on that same path, which needn't be the lowest by the other methods. These calculations missed their check against measurements. ωB97M-V's barriers are 13 kJ/mol (17%) off on average for molecules in water, and order 49 of 53 clearly different pairs rightly, but its differences are about as far off as the measured ones are large. Against films' etch rates it's 27 kJ/mol (30%) off for Si, Ge and their compounds, and 44 (54%) too low for metals' oxides. It orders only 24 of 35 clear pairs of films rightly, and wrongly makes nitride faster than silica in dilute HF, and Ge slower than Si in H₂O₂.", "In our oxidations by peroxides, ωB97M-V is on average 14 kJ/mol (about 12% of the barrier) above CCSD(T) at 100 highest saddles whose O–O is over 1.7 Å, by up to 49, but on average level with it at 292 shorter ones. So a barrier with a long O–O is probably too high, and its choice between two mechanisms with unlike O–O lengths is unreliable.", "The products' complex is the lowest oxidised form that was found, which may lie further steps beyond the last saddle.", "The etchant's parts start together, and the cost of bringing them together from a dilute bath is left out."], "members": [{"member": "SiH₂(SiH₃)–SiH₃", "ωB97M-V": 135.9, "PBE0-D3(BJ)": 126.1, "LC-ωPBE-D3(BJ)": 153.7, "CCSD(T)": 140.8, "ωB97M-V in C-PCM": 144.4}, {"member": "SiH₂(GeH₃)–GeH₃", "ωB97M-V": 138.3, "PBE0-D3(BJ)": 127.6, "r²SCAN-D4": 101.3, "LC-ωPBE-D3(BJ)": 158.0, "ωB97M-V in C-PCM": 145.5}, {"member": "GeH₂(SiH₃)–SiH₃", "ωB97M-V": 137.4, "PBE0-D3(BJ)": 127.2, "LC-ωPBE-D3(BJ)": 154.5, "ωB97M-V in C-PCM": 146.6}, {"member": "GeH₂(GeH₃)–GeH₃", "ωB97M-V": 155.1, "PBE0-D3(BJ)": 134.1, "r²SCAN-D4": 96.2, "LC-ωPBE-D3(BJ)": 182.4, "ωB97M-V in C-PCM": 151.5}]}]}